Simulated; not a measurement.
{"formula": "La6ZnGe2S14", "space_group": "P3", "property": "surface energy and band edges", "of": {"face": "(0 1 -1 1)", "terminations": ["S (out of LaS), with S at 0.78 Å and La at 1.28 Å beneath it as cut", "S, with half a plane of S at 0.33 Å, La (out of LaS) at 1.22 Å and La at 1.73 Å beneath it as cut"]}, "method": {"name": "r²SCAN on a slab", "program": "dft"}, "notes": ["The cut isn't flat, but goes round some atoms.", "The cut breaks 15.3 La–S (2.87 to 3.26 Å) bonds per nm², for the two new faces together.", "The slab's two sides differ, so its energy and stress are their means, and any pair of numbers is in the order of the terminations.", "The slab is bare and stoichiometric. A learned potential (PET-OMat) chose its cut.", "The remaining notes are on the crystal's structure and ground state.", "The gap in r²SCAN is typically 20 to 30% too narrow, by our tests."], "caution": "Some of these results are doubtful; see the notes after them.", "values": {"mean_surface_energy_J_per_m2": null, "ionisation_energy_eV": null, "electron_affinity_eV": null}, "structure": {"cell": {"a": 10.365, "c": 5.853}, "sites": [["La", "3d", 0.125, 0.3547, 0], ["La", "3d", 0.357, 0.2301, 0.4952], ["Zn", "1a", 0, 0, 0.7433], ["Ge", "1b", "1/3", "2/3", 0.4188], ["Ge", "1c", "2/3", "1/3", 0.91], ["S", "1b", "1/3", "2/3", 0.7905], ["S", "1c", "2/3", "1/3", 0.2827], ["S", "3d", 0.0868, 0.2418, 0.5277], ["S", "3d", 0.1082, 0.5868, 0.2696], ["S", "3d", 0.2442, 0.159, 1.0015], ["S", "3d", 0.522, 0.1077, 0.7632]], "relaxed_in": "r²SCAN", "starting_structure": "a guess, made by putting other elements into another crystal's structure, and relaxing or resizing it with learned potentials", "slab": {"atoms": 115, "thickness_A": 24.5, "surface_cell": {"a": 10.36, "b": 11.9, "gamma": 64.2}}}, "ground_state": {"method": "r²SCAN", "program": "dft", "energy_above_hull_meV_per_atom": 0, "magnetic_order": "none"}, "notes_on_the_results": {"notes": ["As cut, the slab has an electric field inside, from a polar cut or from charge that passes between its sides, and it wasn't relaxed. Another termination of this face needn't have one. Such a field tilts a slab's levels, and makes its energy depend on its thickness. So its figures are unreliable, and none is given as a value."], "on_the_method": {"known_error": "None applies, since it gives no value."}}, "run_times": {"this_property": ["The learned potential PET-OMat, first guess at the structure, which DFT may not use (23 atoms): 17 s on 4 vCPUs (AMD EPYC).", "The learned potential PET-OMat, screening and relaxations of candidate slabs, 5 runs (at most 128 atoms): from 62 s (1 face) to 5.7 min (13 faces) on 16 vCPUs, summing to 14 min.", "r²SCAN single point, 28 runs: from 14 s (46 atoms, 8 k-points, cell with vacuum) to 10 min (115 atoms, 30 k-points, cell with vacuum) on 16 vCPUs, summing to 75 min.", "r²SCAN single point, 5 runs (23 atoms): from 20 s (20 k-points) to 53 s (40 k-points) on 4 vCPUs (AMD EPYC), summing to 2.9 min.", "r²SCAN single point (138 atoms, 30 k-points, cell with vacuum): 10 min on 32 vCPUs (AMD EPYC).", "r²SCAN relaxation in a fixed cell, 6 runs (cell with vacuum): from 29 s (46 atoms, 6 k-points, 5 steps) to 4.0 min (138 atoms, 4 k-points, 6 steps) on 16 vCPUs (AMD EPYC), summing to 8.5 min.", "r²SCAN single point with band energies, 3 runs (cell with vacuum): from 89 s (69 atoms, 8 k-points, bands at 22 k-points) to 10 min (138 atoms, 4 k-points, bands at 14 k-points) on 16 vCPUs, summing to 14 min.", "r²SCAN single point with band energies, 2 runs (23 atoms, bands at 1 k-point): 20 s (16 k-points) and 23 s (24 k-points) on 4 vCPUs (AMD EPYC).", "HSE06 single point with band energies (23 atoms, 24 k-points, bands at 3 k-points): 87 s on 16 vCPUs (AMD EPYC).", "HSE06 single point, 2 runs (cell with vacuum): 1.7 min (46 atoms, 3 k-points) and 7.6 min (92 atoms, 4 k-points) on 16 vCPUs (AMD EPYC).", "Together these used 39 vCPU-hours.", "These runs were for 8 cuts of its faces together."]}}